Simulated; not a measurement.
{"film": "amorphous In–Ga oxide (In:Ga = 2:1)", "defect": "one Cl in place of an O", "series": "Cl atoms in place of O in amorphous In–Ga oxide (In:Ga = 2:1), from site to site", "method": "Plane-wave PAW DFT in our DFT code, at the one k-point (¼, ¼, ¼) and at the film's own fixed lattice. r²SCAN found the structures, with the middle of a smooth cutoff at 330 eV in the searches and then at 540 eV. HSE06, DD-PBE0 and HISS are single points at those structures, at 510 eV. DD-PBE0 has 1/ε∞ = 0.259 of exact exchange, by the film's calculated ε∞, and HISS is a double range-separated hybrid. An even number of electrons was relaxed without spin, and then tested for a lower magnetic state in r²SCAN, but not in the hybrids. \"HSE06, relaxed\" is no single point, but has each structure converged again in HSE06. At each charge DFT relaxed starting structures about the site. Where a first round of those gave a form of the wanted sort, with an even number of electrons, a learned potential proposed more. The lowest form of that sort was taken, which needn't be the lowest in the cell. Where hops were searched, it then settled, step by step, into any lower minimum that it reaches with its charge kept, either over less than 0.2 eV or, if that minimum is no hop away, by a way no higher than its lowest hop. The film wasn't annealed about it. At +1 it's the ion Cl⁻ at the chosen O's site, or within 2.5 Å of it. At −1, r²SCAN searched for a form that traps two further electrons on metals, of which one lies within 4.2 Å of that site or of the ion. Where there is none, or the level (+1/−1) lies over the conduction edge, it's a shallow donor as far as this search shows, and any such trap is at most metastable. Its starts had the ion at or beside its site, so that form and level are for an ion that has had no time to diffuse away. Parting into a neutral vacancy and a distant ion is often lower, and is estimated apart, where both were calculated. That adds the vacancy's formation energy to that of the added ion that is its cell's lowest in r²SCAN, with no interaction or barrier. Charge 0 wasn't searched, since all three traps of one electron that we tested gave it to the band in a larger cell. A hop moves the defect by over 1.5 Å, or changes which anions are bonded to each other. It keeps its charge all the way, and in r²SCAN has a barrier back of at least 0.15 eV. Ways on which the charge leaves for a band weren't aimed at, and don't count. A move of under 2.5 Å counts only if the ion both loses a metal and gains one. Changing places with an O was hardly searched. A hop may only cross the void that it's in, and leaving that can take several times as much, so the lowest doesn't show how mobile it is. Its hops were aimed at places between the film's atoms. Most leave its own site vacant, though an O may move in. Those by way of a second vacancy, which may be far lower, weren't searched. A hop's barrier is r²SCAN's highest saddle over the start, with no zero-point energy or correction for images. Where it has several, those within 0.1 eV of that one were tested too, and some lower ones, as where its prefactor is large. Its rate adds the waiting time over any of them that lengthens the wait by a quarter or more in some method. An untested one may still be the slowest. A rate is along that one way, and counts no time in any minimum but the start. A hop's end may fall further. A single hop may be undone, so these aren't the activation energies of diffusion. Climbing-image nudged elastic bands (NEBs) ran towards the likeliest neighbouring minima. A saddle was sought at each hump, and any that converged was relaxed down both sides, until saddles, or NEBs with no hump, joined the two ends, or a few rounds had run. The lowest hops found are given, with each sort of end in turn. Rates are from harmonic transition-state theory with quantum modes and no thermal expansion, times Skodje and Truhlar's tunnelling factor for a parabolic barrier. A prefactor is one saddle's rate divided by exp(−barrier/kT), so it includes the zero-point energy, which the barrier leaves out. Every method's rate has r²SCAN's prefactor, in which any other mode within 15 cm⁻¹ of zero counts as 15. The modes are the whole cell's, at the lower cutoff. Structures and charges are r²SCAN's. A way that was still unjoined after a few rounds of NEBs was dropped, unless those put it under every joined hop, in which case more were run. In, Ga and Zn count as bonded to O, F or N within 2.65, 2.35 and 2.5 Å, and to Cl within 0.35 more. Two anions are bonded within 2.1 Å, or 2.3 with Cl. A metal's count of O leaves out an added O₂. Its bond to O is broken or made if it passes that length by 0.15 Å on both sides.", "film's_making": "The film is modelled by 8 cubic, periodic and stoichiometric cells of 180 atoms, with no surface and no hydrogen of their own. A learned potential cooled each from a melt, at 10 K/ps from 1,900 to 700 K, at no pressure. r²SCAN relaxed the cells to zero pressure, though a cube keeps a shear stress of about 1 GPa, and aged them: it put a vacancy (neutral, and +2) or a proton at each O, or a hydride beside each metal atom, relaxed, undid that and relaxed again, and kept any form that was over 0.04 eV lower with no O–O or metal–metal bond. A wider search can still find lower ones. A sputtered or ALD film isn't made so, and its structure may differ.", "known_errors": "At 14 sites of seven such defects in two compositions, r²SCAN's search was repeated with about twice the starts and paths. Two, of F and Cl in an O's place, found lower starts and hadn't ended. Of the others' 14 lowest barriers, eight stayed within 0.05 eV, and six fell, by 3 to 23%, so a lower hop is often missed. Converged again in cells four times as large, in r²SCAN at the lower cutoff, 13 barriers moved by 0.06 eV (root mean square; 4% of their mean), and one of them by about 20%. Another, which moves 26 atoms, didn't converge there. At the same structures, 94 r²SCAN barriers, none of them O₂'s, differed in VASP by 0.05 eV (root mean square; 4% of their mean), and the oxide ion's by 9%. Against the RPA at the same structures, 131 barriers of F, Cl, N₂ and the oxide ion differed by 8% in r²SCAN, 4% in HSE06, 5% in DD-PBE0 and 14% in HISS (root mean squares, over their mean of 1.3 eV). These defects' prefactors weren't tested, and nor was the harmonic approximation.", "lab_check": "We know of no measured barrier or rate that is surely this defect's, so these values are unchecked.", "cell": {"atoms": "In48 Ga24 O108", "side_Å": 13.21, "film's_density_g/cm³": 6.44}, "site": "cell 7, site 164 (InGa2), an O that was chosen at random, apart from its cell's others", "charges": [{"charge": "+1", "start": {"it_is": "a chloride ion", "its_anions": [{"atom": "Cl", "its_metals_(and_how_many_O_each_has)": "Ga at 2.31 Å (3 O), Ga at 2.63 Å (4 O), In at 2.66 Å (5 O), In at 2.79 Å (5 O)", "Bader_charge_e": -0.63}]}, "search": "36 relaxations at neighbouring places, 44 NEBs and 33 saddles, some of which may be the same", "hops": [{"hop": "Cl changes places with an O", "its_move_Å": 2.7, "its_metals": {"kept": "InGa", "lost": "InGa", "gained": "In3"}, "from_its_site_at_the_start_and_the_end_Å": [0.4, 2.8], "an_O_ends_within_1_Å_of_where_it_was": true, "saddles_on_the_way": 6, "film's_change": {"furthest_move": "O by 3.24 Å", "move_over_0.5_Å": "13 O, 1 Cl and 3 In", "bonds_broken": "12 In–O and 1 Ga–O", "bonds_made": "10 In–O and 3 Ga–O"}, "saddle": {"its_unstable_mode_moves_most": "Cl", "its_anions": [{"atom": "Cl", "its_metals_(and_how_many_O_each_has)": "In at 2.43 Å (4 O), In at 2.65 Å (5 O), Ga at 2.67 Å (4 O), In at 2.71 Å (5 O)", "Bader_charge_e": -0.62}], "atoms_within_3.5_Å_of_the_moving_Cl_xyz": "Cl 0.00 0.00 0.00; In -2.28 -0.81 0.18; In 1.42 0.25 2.23; Ga -0.49 0.34 -2.61; O 0.79 -1.75 1.89; In 0.43 2.66 -0.34; O -2.11 0.65 -1.58; O 2.68 -0.20 0.57; O 0.86 1.58 -2.14; O 0.93 2.42 1.91; O 1.46 -2.72 -0.94; O -2.18 -1.81 2.02", "imaginary_wavenumber_cm⁻¹": 53}, "end": {"it_is": "a chloride ion", "its_anions": [{"atom": "Cl", "its_metals_(and_how_many_O_each_has)": "Ga at 2.51 Å (4 O), In at 2.53 Å (5 O), In at 2.75 Å (5 O), In at 2.75 Å (5 O), In at 2.99 Å (5 O)", "Bader_charge_e": -0.66}]}, "end_over_the_start_eV": {"r²SCAN": 0.79, "HSE06": 0.69, "DD-PBE0": 0.69, "HISS": 0.67, "HSE06, relaxed": 0.69}, "barrier_eV": {"r²SCAN": 2.54, "HSE06": 2.36, "DD-PBE0": 2.36, "HISS": 2.24, "HSE06, relaxed": 2.39}, "barrier's_range_across_methods": {"eV": 0.3, "percent_of_their_mean": 13}, "zero-point_change_eV": 0.07, "other_saddles_that_slow_it": [{"over_r²SCAN's_highest_eV": {"r²SCAN": -0.07, "HSE06": -0.17, "DD-PBE0": -0.18, "HISS": -0.35}, "imaginary_wavenumber_cm⁻¹": 62, "zero-point_change_eV": 0.12, "prefactor_THz": {"100 °C": 0.018, "250 °C": 0.031, "400 °C": 0.039}}], "rates": {"100 °C": {"prefactor_THz": 0.064, "log10_of_the_rate_per_second": {"r²SCAN": -23.6, "HSE06": -21.1, "DD-PBE0": -21.0, "HISS": -19.4, "HSE06, relaxed": -21.5}, "range_in_decades": 4.2}, "250 °C": {"prefactor_THz": 0.084, "log10_of_the_rate_per_second": {"r²SCAN": -13.7, "HSE06": -11.8, "DD-PBE0": -11.8, "HISS": -10.6, "HSE06, relaxed": -12.1}, "range_in_decades": 3.1}, "400 °C": {"prefactor_THz": 0.095, "log10_of_the_rate_per_second": {"r²SCAN": -8.3, "HSE06": -6.7, "DD-PBE0": -6.7, "HISS": -5.8, "HSE06, relaxed": -7.0}, "range_in_decades": 2.5}}, "notes": ["Its rates count the other saddle given too, while the barrier and the prefactor beside them are those of r²SCAN's highest alone. A height over it is from single points at both saddles, as the search left them, with spin tested only at a narrow gap. Relaxed HSE06 takes HSE06's.", "Much of the cell rearranges on the way, so its barrier and prefactor may depend strongly on the cell's size."]}], "barriers_of_the_other_hops_that_were_found,_in_r²SCAN_at_the_lower_cutoff_eV": [2.67, 3.14, 3.4], "notes": ["While its hops were searched, it settled 0.05 eV under the first search's lowest form, in r²SCAN, and they start from there."]}], "note_on_the_runs": "A run of rough relaxations has up to four, with the time of all and the steps of the longest.", "run_times": ["rough r²SCAN relaxations of a search, in our DFT code, 10 runs (180 atoms): 683 to 1,510 s each on 4 vCPUs (AMD EPYC, Intel Xeon).", "rough r²SCAN bands, with their saddles and descents, in our DFT code, 44 runs (180 atoms): 232 to 7,220 s each on 4 vCPUs (AMD EPYC, Intel Xeon).", "r²SCAN saddle search and single point, in our DFT code (180 atoms): 275 s on 8 vCPUs (AMD EPYC).", "single points in HSE06, DD-PBE0, HISS, with the search for lower states, in our DFT code, 2 runs (180 atoms): 41 to 45 s each on one H100.", "HSE06 saddle search and single point, in our DFT code (180 atoms): 34 s on one H100.", "r²SCAN relaxation and single point, in our DFT code (180 atoms): 490 s on 8 vCPUs (Intel Xeon).", "HSE06 relaxation and single point, in our DFT code (180 atoms): 25 s on one H100.", "the whole cell's rough r²SCAN force constants, by finite differences, in our DFT code, 3 runs (180 atoms): 229 to 281 s each on one H100.", "single points in r²SCAN, HSE06, DD-PBE0, HISS, with the search for lower states, in our DFT code, 2 runs (180 atoms): 47 s each on one H100."]}